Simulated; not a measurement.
{"formula": "Ba3Sb2", "space_group": "I-42d", "property": "band gap", "method": {"name": "HSE06, without phonons or spin–orbit coupling, but for the values that name the coupling", "program": "dft", "known_error": "In our tests on 27 semiconductors to which it gave under 1 eV, HSE06 missed the measured gap by 0.2 eV on average."}, "notes": ["Whether the gap is direct is left open, since the calculated cell is nearly 3 copies of a smaller one, whose bands it folds together.", "The change that spin–orbit coupling makes to the gap is from HSE06 made self-consistent with it.", "In our tests on 16 gaps under 4 eV, HSE06 with the coupling was 0.2 eV narrower than measured on average, and it can be 1 eV narrower in an ionic crystal.", "The remaining notes are on the crystal's structure and ground state.", "The ground state's band edges weren't searched for again with spin–orbit coupling, so its gap with that may be too wide. The ground state's two gaps alone don't show whether spin–orbit coupling has inverted the bands."], "structure": {"cell": {"a": 10.502, "c": 31.499}, "sites": [["Ba", "16e", 0.0685, 0.1814, 0.0663], ["Ba", "16e", 0.0729, 0.1866, 0.3921], ["Ba", "16e", 0.0841, 0.1584, 0.7326], ["Sb", "8c", 0, 0, 0.1654], ["Sb", "8d", 0.3794, 0.25, 0.125], ["Sb", "16e", 0.1403, 0.2425, 0.2885]], "relaxed_in": "r²SCAN+rVV10", "starting_structure": "a guess, made by putting other elements into another crystal's structure, and relaxing or resizing it with learned potentials"}, "values": {"band_gap_eV": 0.58, "gap_type": null, "least_direct_gap_eV": null, "band_gap_with_spin_orbit_eV": 0.45}, "ground_state": {"method": "r²SCAN+rVV10", "program": "dft", "energy_above_hull_meV_per_atom": 0, "band_gap_eV": 0.31, "band_gap_with_spin_orbit_eV": 0.2, "magnetic_order": "none"}, "run_times": {"this_property": ["HSE06 single point (40 atoms, 9 k-points): 81 s on 32 vCPUs (Intel Xeon).", "HSE06+SOC single point (40 atoms, 9 k-points): 13 min on 32 vCPUs (Intel Xeon).", "HSE06+SOC single point with band energies (40 atoms, 9 k-points, bands at 4 k-points): 32 min on 32 vCPUs (Intel Xeon).", "Together these used 25 vCPU-hours."]}}